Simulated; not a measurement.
{"formula": "Ti3CrIr2", "space_group": "Cmmm", "property": "magnetic ground state among collinear orders", "method": {"name": "r²SCAN", "program": "dft", "known_error": "On metals of V to Ni other than oxides and halides in our tests, it told rightly whether a magnet has a net moment or is an antiferromagnet in 82 of 96, made strong magnets' net moments 14% too large on average, and gave moments to 13 of 22 that have no magnetic order. Its competing phases and elements may have used any of our builds. Put on one zero, their energies agreed within 0.13 meV per atom in nine of ten, but about one magnetic run in fifty ended in another state."}, "notes": ["The values leave out spin–orbit coupling."], "structure": {"cell": {"a": 4.371, "b": 12.94, "c": 3.044}, "sites": [["Ti", "2a", 0, 0, 0], ["Ti", "4i", 0, 0.3417, 0], ["Cr", "2c", 0.5, 0, 0.5], ["Ir", "4j", 0, 0.1674, 0.5]], "relaxed_in": "r²SCAN", "starting_structure": "a guess, made by putting other elements into another crystal's structure, and relaxing or resizing it with learned potentials"}, "values": {"magnetic_order": "none", "kind_of_order_is_decided_in_this_method": true, "net_moment_μB_per_formula_unit": 0.0}, "ground_state": {"method": "r²SCAN", "program": "dft", "energy_above_hull_meV_per_atom": 0}, "notes_on_the_results": {"notes": ["No lower state came from starting with parallel or opposed spins."]}}